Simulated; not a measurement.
{"series": "The (110) films of Al3Zr (D023) with both faces ending in Al", "what_changes": "the thickness", "about": "These values are gathered from the members' own records, and the series may have further members that aren't given here. A pair of members is compared in the methods that have both. The methods disagree on it if two put it in opposite orders, each by more than any stated margin, and it's otherwise too close to tell if one is within that margin. Signs are counted likewise. A percentage is null where the mean size is within the margin. Agreement between methods doesn't show that they're right.", "quantities": [{"quantity": "the ballistic conductance per area along [1-10], in 1/(fΩ m²)", "methods_and_checks": ["Plane-wave DFT in VASP, for perfect, free-standing cuts through the crystal, relaxed in r²SCAN in their shortest repeat, and scaled to each other method's lattice. PBEsol+SOC has spin–orbit coupling. Sizes are nominal. The ballistic conductance counts the open channels at 300 K, and isn't a resistivity. It hasn't been checked against measurements."], "members": [{"member": "0.42 nm, of Al10Zr2", "note": "An atom moved by 0.7 Å from the ideal cut, so this has partly rebuilt itself, and may no longer have the named faces or the crystal's packing. In PBEsol and PBEsol+SOC the conductance changes by over half within 0.1 eV of the chemical potential, so a small error in the levels would move it much.", "r²SCAN": 0.479, "PBEsol": 0.471, "RPBE": 0.473, "PBEsol+SOC": 0.471}, {"member": "0.71 nm, of Al16Zr4", "r²SCAN": 0.423, "PBEsol": 0.443, "RPBE": 0.419, "PBEsol+SOC": 0.426}, {"member": "1.27 nm, of Al28Zr8", "r²SCAN": 0.246, "PBEsol": 0.256, "RPBE": 0.248, "PBEsol+SOC": 0.242}], "agreement": {"margin": 0.01, "all methods": {"on_each_member's_sign": {"agree": 3, "disagree": 0}, "on_each_pair's_order": {"agree": 3, "disagree": 0}}, "PBEsol against r²SCAN": {"on_each_member's_sign": {"agree": 3, "disagree": 0}, "on_each_pair's_order": {"agree": 3, "disagree": 0}, "mean_difference": 0.00733, "mean_absolute_difference_as_percent_of_the_mean_size": 3.3, "mean_absolute_difference_in_changes_between_members_as_percent_of_their_mean_size": 12.0}, "RPBE against r²SCAN": {"on_each_member's_sign": {"agree": 3, "disagree": 0}, "on_each_pair's_order": {"agree": 3, "disagree": 0}, "mean_difference": -0.00267, "mean_absolute_difference_as_percent_of_the_mean_size": 1.0, "mean_absolute_difference_in_changes_between_members_as_percent_of_their_mean_size": 3.4}, "PBEsol+SOC against r²SCAN": {"on_each_member's_sign": {"agree": 3, "disagree": 0}, "on_each_pair's_order": {"agree": 3, "disagree": 0}, "mean_difference": -0.003, "mean_absolute_difference_as_percent_of_the_mean_size": 1.3, "mean_absolute_difference_in_changes_between_members_as_percent_of_their_mean_size": 4.7}}}, {"quantity": "the ballistic conductance per area along [1-1-1], in 1/(fΩ m²)", "methods_and_checks": ["Plane-wave DFT in VASP, for perfect, free-standing cuts through the crystal, relaxed in r²SCAN in their shortest repeat, and scaled to each other method's lattice. PBEsol+SOC has spin–orbit coupling. Sizes are nominal. The ballistic conductance counts the open channels at 300 K, and isn't a resistivity. It hasn't been checked against measurements."], "members": [{"member": "0.42 nm, of Al10Zr2", "note": "An atom moved by 0.7 Å from the ideal cut, so this has partly rebuilt itself, and may no longer have the named faces or the crystal's packing. In PBEsol and PBEsol+SOC the conductance changes by over half within 0.1 eV of the chemical potential, so a small error in the levels would move it much.", "r²SCAN": 0.276, "PBEsol": 0.278, "RPBE": 0.275, "PBEsol+SOC": 0.277}, {"member": "0.71 nm, of Al16Zr4", "r²SCAN": 0.48, "PBEsol": 0.504, "RPBE": 0.468, "PBEsol+SOC": 0.49}, {"member": "1.27 nm, of Al28Zr8", "r²SCAN": 0.296, "PBEsol": 0.3, "RPBE": 0.292, "PBEsol+SOC": 0.3}], "agreement": {"margin": 0.009, "all methods": {"on_each_member's_sign": {"agree": 3, "disagree": 0}, "on_each_pair's_order": {"agree": 3, "disagree": 0}}, "PBEsol against r²SCAN": {"on_each_member's_sign": {"agree": 3, "disagree": 0}, "on_each_pair's_order": {"agree": 3, "disagree": 0}, "mean_difference": 0.01, "mean_absolute_difference_as_percent_of_the_mean_size": 2.9, "mean_absolute_difference_in_changes_between_members_as_percent_of_their_mean_size": 10.8}, "RPBE against r²SCAN": {"on_each_member's_sign": {"agree": 3, "disagree": 0}, "on_each_pair's_order": {"agree": 3, "disagree": 0}, "mean_difference": -0.00567, "mean_absolute_difference_as_percent_of_the_mean_size": 1.6, "mean_absolute_difference_in_changes_between_members_as_percent_of_their_mean_size": 5.4}, "PBEsol+SOC against r²SCAN": {"on_each_member's_sign": {"agree": 3, "disagree": 0}, "on_each_pair's_order": {"agree": 3, "disagree": 0}, "mean_difference": 0.005, "mean_absolute_difference_as_percent_of_the_mean_size": 1.4, "mean_absolute_difference_in_changes_between_members_as_percent_of_their_mean_size": 4.4}}}, {"quantity": "the excess energy over the bulk and any surplus element, for the nominal surface, as a mean of both faces, in J/m²", "methods_and_checks": ["Plane-wave DFT in VASP, for perfect, free-standing cuts through the crystal, relaxed in r²SCAN in their shortest repeat, and scaled to each other method's lattice. PBEsol+SOC has spin–orbit coupling. Sizes are nominal. The ballistic conductance counts the open channels at 300 K, and isn't a resistivity. It hasn't been checked against measurements."], "members": [{"member": "0.42 nm, of Al10Zr2", "note": "An atom moved by 0.7 Å from the ideal cut, so this has partly rebuilt itself, and may no longer have the named faces or the crystal's packing. In PBEsol and PBEsol+SOC the conductance changes by over half within 0.1 eV of the chemical potential, so a small error in the levels would move it much.", "r²SCAN": 1.37, "PBEsol": 1.42, "RPBE": 1.16}, {"member": "0.71 nm, of Al16Zr4", "r²SCAN": 1.36, "PBEsol": 1.43, "RPBE": 1.15}, {"member": "1.27 nm, of Al28Zr8", "r²SCAN": 1.29, "PBEsol": 1.36, "RPBE": 1.08}], "agreement": {"margin": 0.03, "all methods": {"on_each_member's_sign": {"agree": 3, "disagree": 0}, "on_each_pair's_order": {"agree": 2, "disagree": 0, "too_close_to_tell": 1}}, "PBEsol against r²SCAN": {"on_each_member's_sign": {"agree": 3, "disagree": 0}, "on_each_pair's_order": {"agree": 2, "disagree": 0, "too_close_to_tell": 1}, "mean_difference": 0.0633, "mean_absolute_difference_as_percent_of_the_mean_size": 4.7, "mean_absolute_difference_in_changes_between_members_as_percent_of_their_mean_size": 25.0}, "RPBE against r²SCAN": {"on_each_member's_sign": {"agree": 3, "disagree": 0}, "on_each_pair's_order": {"agree": 2, "disagree": 0, "too_close_to_tell": 1}, "mean_difference": -0.21, "mean_absolute_difference_as_percent_of_the_mean_size": 15.7, "mean_absolute_difference_in_changes_between_members_as_percent_of_their_mean_size": 0.0}}}]}